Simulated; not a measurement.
{"material": "I4₁/amd ZrSiO₄(110) on C2/m Ga₂O₃(100)", "family": "junctions of semiconductors and insulators", "design": {"substrate": "Ga2O3", "film": "ZrSiO4", "fit": 1}, "method": "One abrupt interface between two stoichiometric slabs in vacuum, at 0 K, with the film strained to the substrate. Indices are on the axes of each space group's standard setting. Each crystal was relaxed beforehand in r²SCAN+rVV10 in VASP. The learned potential PET-MAD ranked its faces and endings, and with D3 chose the arrangement, and but for magnetic metals and some other magnets set the film's thinning and inner displacements and each slab's far face, which DFT holds as they are. r²SCAN+rVV10 in our DFT code (PAW, 480 eV, dipole correction) relaxed up to 6 Å on each side of the interface, and the same atoms of each slab alone, for up to three pairs of endings. The values are those of the pair with the highest work of separation less the cost of its two cuts, which is the potential's less what the bare slabs gain in DFT. Band edges are those of the unstrained bulk crystals in HSE06, plus any spin–orbit shift from r²SCAN in VASP, lined up by the atoms' potentials in each slab's middle, and followed to the interface along any field there.", "check_against_measurements": {"summary": "The valence offsets were compared with published measurements on 103 pairs, whatever face was measured, and the conduction offsets on 40, many of them derived from measured gaps. They were 0.91 and 0.93 eV off (root mean square). Half of the valence offsets were within 0.38 eV, but 19 missed by over 1 eV, and the worst by 3.9 eV. Sorted afterwards, those with a face that is said to be made neutral by a partly filled plane, or with a warning of a field, did no better than predicting no change, and those with a gap of over 6 eV were about 1.2 eV off. The work and the dipole are unchecked. About a fifth of the library was added after this comparison: most of its magnets, ordered alloys and semimetals, every crystal of over 24 atoms, and those with Pr, Nd or a noble gas.", "properties": {"valence offset": {"bar": "missed, with a mean error in a change of 0.92 eV, against a bar of 0.35 and 1.76 for predicting no change", "least_change_taken_as_resolved": "0.95 eV"}, "conduction offset": {"bar": "missed, with a mean error in a change of 0.70 eV, against a bar of 0.35 and 1.42 for predicting no change", "least_change_taken_as_resolved": "0.95 eV"}}}, "known_limit": "Our DFT code often warns that a k-mesh, which is shifted off Γ, lacks the crystal's symmetry. For 107 bulk crystals with that warning, the HSE06 gaps were within 0.1 eV of VASP's. Its effect on the slabs is untested.", "warnings": ["Nothing tests how far the two crystals would react in time, or whether this interface could be grown. Other faces, endings or oxygen contents can give very different values."], "substrate": {"formula": "Ga2O3", "space_group": "C2/m", "lattice_lengths_A": [12.235, 3.04, 5.807], "face": "(100)", "cells_in_the_ending": 1, "outer_planes_before_relaxing": "GaO₂, Ga at 1.0 Å, O₂ at 2.1 Å", "on_the_relaxed_bare_face": "each element's outermost atom lies at a depth of 0.0 Å for O and 0.3 Å for Ga", "hse06_gap_eV": 4.17, "r2scan_rvv10_gap_without_spin_orbit_coupling_eV": 2.97, "spin_orbit_coupling_included": true, "bare_ionisation_energy_eV": 8.14, "bare_electron_affinity_eV": 3.97}, "film": {"formula": "ZrSiO4", "space_group": "I4_1/amd", "lattice_lengths_A": [6.605, 6.605, 5.99], "face": "(110)", "cells_in_the_ending": 1, "outer_planes_before_relaxing": "O₂, ZrSi at 0.9 Å, O₂ at 1.7 Å, O₂ at 2.3 Å", "on_the_relaxed_bare_face": "each element's outermost atom lies at a depth of 0.0 Å for O, 0.8 Å for Si and 1.1 Å for Zr", "note": "The lattice lengths are the unstrained crystal's, and the bare levels the strained film's.", "hse06_gap_eV": 6.49, "r2scan_rvv10_gap_without_spin_orbit_coupling_eV": 5.27, "spin_orbit_coupling_included": true, "bare_ionisation_energy_eV": 9.34, "bare_electron_affinity_eV": 2.85}, "fit": "2 cells of ZrSiO₄(110) on 3 of Ga₂O₃(100), with [001] along [001], in 53.0 Å² and 216 atoms; the film is strained by −2.4% and −3.0% in the plane and +3.3% along its normal", "values": {"valence_offset_eV": -1.31, "conduction_offset_eV": 1.01, "work_of_separation_J_per_m2": 0.67, "shortest_distance_across_A": 2.02, "interface_dipole_eV": -0.11, "alignment": "straddling (type I), with the lower conduction edge in Ga₂O₃ and the higher valence edge in Ga₂O₃"}, "standard_errors": {}, "definitions": {"valence_offset_eV": "The film's valence edge less the substrate's.", "conduction_offset_eV": "The film's conduction edge less the substrate's.", "work_of_separation_J_per_m2": "The energy to part the interface into two relaxed slabs, with the film still strained.", "shortest_distance_across_A": "The shortest distance between an atom of the substrate and one of the film.", "interface_dipole_eV": "How far joining raises the film's levels against the substrate's, from where a common vacuum level puts them."}, "search": ["the learned potential PET-MAD, with D3's dispersion, relaxed 32 placings, and has a work of separation of 0.64 J/m² for this one", "Ga₂O₃ ends, before relaxing and in one cell of its face, in GaO₂, Ga at 1.0 Å, O₂ at 2.1 Å", "ZrSiO₄ ends, before relaxing and in one cell of its face, in O₂, ZrSi at 0.9 Å, O₂ at 1.7 Å, O₂ at 2.3 Å"], "other_endings": [], "bonding": "shortest distance across 2.02 Å (O–Ga, the film's atom first); contacts within 1.17 times their covalent radii and 0.7 Å of both atoms' shortest: O–Ga 3.8 per nm² at 2.02 Å, Zr–O 3.8 per nm² at 2.65–2.70 Å", "structure": {"cell_A": [[0.0, 5.807, 0.0], [-9.119, 0.0, 0.0], [0.0, 0.0, 56.0]], "symbols": "O O Ga Ga O O Ga Ga O O O O Ga Ga O O Ga Ga O O O O Ga Ga O O Ga Ga O O O O Ga Ga O O Ga Ga O O O O Ga Ga O O Ga Ga O O O O Ga Ga O O Ga Ga O O O O Ga Ga O O Ga Ga O O O O Ga Ga O O Ga Ga O O O O Ga Ga O O Ga Ga O O O O Ga Ga O O Ga Ga O O O O Ga Ga O O Ga Ga O O O O Ga Ga O O Ga Ga O O O O Zr Si O O O O Zr Si O O O O Zr Si O O O O Zr Si O O O O Zr Si O O O O Zr Si O O O O Zr Si O O O O Zr Si O O O O Zr Si O O O O Zr Si O O O O Zr Si O O O O Zr Si O O O O Zr Si O O O O Zr Si O O O O Zr Si O O O O Zr Si O O", "substrate_atoms": 120, "positions_from_the_learned_potential_A": [[-4.56, 1.22, 6.79], [-4.56, 4.52, 6.81], [-6.08, 5.78, 7.07], [-4.56, 2.87, 7.67], [-6.08, 2.85, 8.73], [-6.08, 5.8, 8.96], [-4.56, 5.77, 9.97], [-3.04, 2.96, 10.68], [-4.56, 4.15, 10.81], [-4.56, 1.57, 10.88], [-6.08, 2.75, 12.7], [-3.04, 0.14, 12.79], [-4.56, 1.35, 12.87], [-6.08, 4.34, 13.68], [-4.56, 4.3, 14.72], [-4.56, 1.48, 14.8], [-6.08, 1.44, 15.84], [-4.56, 4.43, 16.65], [-6.08, 5.64, 16.73], [-6.08, 3.03, 16.82], [-4.56, 4.21, 18.64], [-4.56, 1.6, 18.73], [-6.08, 2.81, 18.81], [-4.56, 5.8, 19.62], [-6.08, 5.76, 20.66], [-6.08, 2.94, 20.74], [-4.56, 2.9, 21.78], [-3.04, 0.08, 22.59], [-4.56, 1.29, 22.67], [-4.56, 4.49, 22.76], [-6.08, 5.67, 24.58], [-3.04, 3.08, 24.63], [-4.55, 4.29, 24.77], [-6.08, 1.47, 25.53], [-4.56, 1.41, 26.55], [-4.52, 4.4, 26.71], [-6.08, 4.37, 27.69], [-4.6, 1.52, 28.48], [-6.13, 2.78, 28.61], [-6.02, 0.15, 28.63], [-1.52, 1.22, 6.79], [-1.52, 4.52, 6.81], [-3.04, 5.78, 7.07], [-1.52, 2.87, 7.67], [-3.04, 2.85, 8.73], [-3.04, 5.8, 8.96], [-1.52, 5.77, 9.97], [-0.0, 2.96, 10.68], [-1.52, 4.15, 10.81], [-1.52, 1.57, 10.88], [-3.04, 2.75, 12.7], [-0.0, 0.14, 12.79], [-1.52, 1.35, 12.87], [-3.04, 4.34, 13.68], [-1.52, 4.3, 14.72], [-1.52, 1.48, 14.8], [-3.04, 1.44, 15.84], [-1.52, 4.43, 16.65], [-3.04, 5.64, 16.73], [-3.04, 3.03, 16.82], [-1.52, 4.21, 18.64], [-1.52, 1.6, 18.73], [-3.04, 2.81, 18.81], [-1.52, 5.8, 19.62], [-3.04, 5.76, 20.66], [-3.04, 2.94, 20.74], [-1.52, 2.9, 21.78], [-0.0, 0.08, 22.59], [-1.52, 1.29, 22.67], [-1.52, 4.49, 22.76], [-3.04, 5.67, 24.57], [-0.0, 3.07, 24.64], [-1.52, 4.27, 24.78], [-3.07, 1.48, 25.49], [-1.52, 1.43, 26.46], [-1.52, 4.38, 26.73], [-3.02, 4.4, 27.81], [-1.52, 1.47, 28.33], [-3.0, 2.66, 28.44], [-3.02, 0.18, 28.83], [-7.6, 1.22, 6.79], [-7.6, 4.52, 6.81], [-0.0, 5.78, 7.07], [-7.6, 2.87, 7.67], [-0.0, 2.85, 8.73], [-0.0, 5.8, 8.96], [-7.6, 5.77, 9.97], [-6.08, 2.96, 10.68], [-7.6, 4.15, 10.81], [-7.6, 1.57, 10.88], [-9.12, 2.75, 12.7], [-6.08, 0.14, 12.79], [-7.6, 1.35, 12.87], [-9.12, 4.34, 13.68], [-7.6, 4.3, 14.72], [-7.6, 1.48, 14.8], [0.0, 1.44, 15.84], [-7.6, 4.43, 16.65], [-9.12, 5.64, 16.73], [0.0, 3.03, 16.82], [-7.6, 4.21, 18.64], [-7.6, 1.6, 18.73], [-9.12, 2.81, 18.81], [-7.6, 5.8, 19.62], [0.0, 5.76, 20.66], [0.0, 2.94, 20.74], [-7.6, 2.9, 21.78], [-6.08, 0.08, 22.59], [-7.6, 1.29, 22.67], [-7.6, 4.49, 22.76], [-9.11, 5.66, 24.57], [-6.07, 3.09, 24.67], [-7.61, 4.27, 24.77], [-9.09, 1.45, 25.49], [-7.59, 1.47, 26.55], [-7.64, 4.38, 26.71], [-0.01, 4.35, 27.8], [-7.56, 1.41, 28.48], [-0.01, 2.76, 28.81], [-0.04, 0.27, 28.47], [-2.14, 0.19, 49.21], [-5.44, 5.64, 49.21], [-6.07, 1.47, 48.14], [-6.07, 4.37, 48.4], [-0.55, 0.51, 47.44], [-7.03, 5.32, 47.44], [-0.12, 3.96, 46.67], [-7.46, 1.88, 46.67], [-8.35, 0.01, 45.85], [-3.79, 0.02, 45.81], [-7.5, 3.97, 44.95], [-0.08, 1.87, 44.95], [-6.92, 0.43, 44.31], [-0.66, 5.41, 44.31], [-6.07, 4.37, 43.42], [-6.07, 1.47, 43.42], [-5.23, 0.42, 42.53], [-2.35, 5.42, 42.54], [-0.07, 1.06, 41.9], [-7.51, 4.78, 41.9], [-3.79, 0.01, 41.01], [-8.35, 0.02, 41.01], [-7.5, 1.06, 40.12], [-0.07, 4.78, 40.12], [-2.36, 0.42, 39.48], [-5.22, 5.42, 39.48], [-1.51, 4.37, 38.6], [-6.07, 4.37, 38.6], [-0.67, 0.42, 37.71], [-6.91, 5.42, 37.71], [-0.07, 3.96, 37.07], [-7.51, 1.87, 37.07], [-8.35, 0.01, 36.18], [-3.79, 0.02, 36.18], [-7.5, 3.96, 35.29], [-0.08, 1.88, 35.31], [-6.93, 0.43, 34.62], [-0.66, 5.42, 34.66], [-6.07, 4.37, 33.76], [-6.07, 1.47, 33.74], [-5.18, 0.42, 32.88], [-2.39, 5.41, 32.94], [-0.16, 1.06, 32.2], [-7.41, 4.84, 32.17], [-8.41, 2.98, 31.41], [-8.37, 0.04, 31.3], [-7.63, 1.25, 30.48], [-0.07, 4.66, 30.6], [-6.7, 3.1, 49.21], [-0.88, 2.74, 49.21], [-1.51, 4.37, 48.14], [-1.51, 1.47, 48.4], [-5.11, 3.42, 47.44], [-2.47, 2.42, 47.44], [-4.68, 1.05, 46.67], [-2.9, 4.79, 46.67], [-3.79, 2.92, 45.85], [-8.35, 2.92, 45.81], [-2.94, 1.06, 44.95], [-4.64, 4.78, 44.95], [-2.36, 3.33, 44.31], [-5.22, 2.51, 44.31], [-1.51, 1.47, 43.42], [-1.51, 4.37, 43.42], [-0.67, 3.33, 42.53], [-6.91, 2.51, 42.54], [-4.63, 3.96, 41.9], [-2.95, 1.87, 41.9], [-8.35, 2.92, 41.01], [-3.79, 2.92, 41.01], [-2.94, 3.96, 40.12], [-4.63, 1.87, 40.12], [-6.92, 3.33, 39.48], [-0.66, 2.51, 39.48], [-6.07, 1.47, 38.6], [-1.51, 1.47, 38.6], [-5.23, 3.33, 37.71], [-2.35, 2.51, 37.71], [-4.63, 1.06, 37.07], [-2.95, 4.78, 37.07], [-3.79, 2.92, 36.18], [-8.35, 2.92, 36.18], [-2.93, 1.06, 35.31], [-4.64, 4.78, 35.29], [-2.37, 3.32, 34.66], [-5.21, 2.51, 34.62], [-1.51, 1.47, 33.79], [-1.51, 4.37, 33.8], [-0.63, 3.33, 32.95], [-6.95, 2.52, 32.89], [-4.73, 3.9, 32.16], [-2.86, 1.87, 32.2], [-3.72, 5.75, 31.4], [-3.77, 2.89, 31.3], [-2.94, 4.07, 30.6], [-4.52, 1.69, 30.48]], "relaxed_positions_A": [[-4.56, 1.22, 6.79], [-4.56, 4.52, 6.81], [-6.08, 5.78, 7.07], [-4.56, 2.87, 7.67], [-6.08, 2.85, 8.73], [-6.08, 5.8, 8.96], [-4.56, 5.77, 9.97], [-3.04, 2.96, 10.68], [-4.56, 4.15, 10.81], [-4.56, 1.57, 10.88], [-6.08, 2.75, 12.7], [-3.04, 0.14, 12.79], [-4.56, 1.35, 12.87], [-6.08, 4.34, 13.68], [-4.56, 4.3, 14.72], [-4.56, 1.48, 14.8], [-6.08, 1.44, 15.84], [-4.56, 4.43, 16.65], [-6.08, 5.64, 16.73], [-6.08, 3.03, 16.82], [-4.56, 4.21, 18.64], [-4.56, 1.6, 18.73], [-6.08, 2.81, 18.81], [-4.56, 5.8, 19.62], [-6.08, 5.76, 20.66], [-6.08, 2.94, 20.74], [-4.56, 2.9, 21.78], [-3.04, 0.08, 22.59], [-4.56, 1.29, 22.67], [-4.56, 4.49, 22.76], [-6.08, 5.67, 24.59], [-3.04, 3.08, 24.63], [-4.55, 4.29, 24.76], [-6.08, 1.47, 25.53], [-4.56, 1.41, 26.55], [-4.52, 4.4, 26.7], [-6.08, 4.37, 27.67], [-4.6, 1.51, 28.47], [-6.13, 2.77, 28.6], [-6.03, 0.15, 28.62], [-1.52, 1.22, 6.79], [-1.52, 4.52, 6.81], [-3.04, 5.78, 7.07], [-1.52, 2.87, 7.67], [-3.04, 2.85, 8.73], [-3.04, 5.8, 8.96], [-1.52, 5.77, 9.97], [-0.0, 2.96, 10.68], [-1.52, 4.15, 10.81], [-1.52, 1.57, 10.88], [-3.04, 2.75, 12.7], [0.0, 0.14, 12.79], [-1.52, 1.35, 12.87], [-3.04, 4.34, 13.68], [-1.52, 4.3, 14.72], [-1.52, 1.48, 14.8], [-3.04, 1.44, 15.84], [-1.52, 4.43, 16.65], [-3.04, 5.64, 16.73], [-3.04, 3.03, 16.82], [-1.52, 4.21, 18.64], [-1.52, 1.6, 18.73], [-3.04, 2.81, 18.81], [-1.52, 5.8, 19.62], [-3.04, 5.76, 20.66], [-3.04, 2.94, 20.74], [-1.52, 2.9, 21.78], [0.0, 0.08, 22.59], [-1.52, 1.29, 22.67], [-1.52, 4.49, 22.76], [-3.04, 5.67, 24.58], [-0.0, 3.07, 24.64], [-1.52, 4.27, 24.77], [-3.07, 1.48, 25.49], [-1.52, 1.43, 26.46], [-1.52, 4.38, 26.72], [-3.02, 4.39, 27.8], [-1.52, 1.46, 28.32], [-3.01, 2.66, 28.44], [-3.03, 0.18, 28.84], [-7.6, 1.22, 6.79], [-7.6, 4.52, 6.81], [-0.0, 5.78, 7.07], [-7.6, 2.87, 7.67], [-0.0, 2.85, 8.73], [-0.0, 5.8, 8.96], [-7.6, 5.77, 9.97], [-6.08, 2.96, 10.68], [-7.6, 4.15, 10.81], [-7.6, 1.57, 10.88], [-9.12, 2.75, 12.7], [-6.08, 0.14, 12.79], [-7.6, 1.35, 12.87], [-9.12, 4.34, 13.68], [-7.6, 4.3, 14.72], [-7.6, 1.48, 14.8], [0.0, 1.44, 15.84], [-7.6, 4.43, 16.65], [-9.12, 5.64, 16.73], [0.0, 3.03, 16.82], [-7.6, 4.21, 18.64], [-7.6, 1.6, 18.73], [-9.12, 2.81, 18.81], [-7.6, 5.8, 19.62], [0.0, 5.76, 20.66], [0.0, 2.94, 20.74], [-7.6, 2.9, 21.78], [-6.08, 0.08, 22.59], [-7.6, 1.29, 22.67], [-7.6, 4.49, 22.76], [-9.11, 5.65, 24.57], [-6.07, 3.09, 24.68], [-7.61, 4.27, 24.76], [-9.09, 1.45, 25.49], [-7.6, 1.46, 26.55], [-7.64, 4.37, 26.7], [-0.02, 4.35, 27.8], [-7.56, 1.4, 28.47], [-0.01, 2.75, 28.81], [-0.04, 0.26, 28.46], [-2.14, 0.19, 49.2], [-5.44, 5.64, 49.21], [-6.07, 1.46, 48.14], [-6.07, 4.37, 48.4], [-0.55, 0.51, 47.44], [-7.03, 5.32, 47.43], [-0.12, 3.95, 46.67], [-7.46, 1.88, 46.67], [-8.35, 0.01, 45.85], [-3.79, 0.01, 45.81], [-7.5, 3.96, 44.94], [-0.08, 1.87, 44.94], [-6.92, 0.42, 44.3], [-0.66, 5.41, 44.3], [-6.07, 4.37, 43.42], [-6.07, 1.46, 43.42], [-5.23, 0.42, 42.53], [-2.35, 5.41, 42.53], [-0.07, 1.06, 41.89], [-7.51, 4.78, 41.89], [-3.79, 0.01, 41.01], [-8.35, 0.01, 41.0], [-7.5, 1.06, 40.12], [-0.07, 4.77, 40.12], [-2.36, 0.42, 39.48], [-5.22, 5.41, 39.48], [-1.51, 4.37, 38.59], [-6.07, 4.37, 38.59], [-0.67, 0.42, 37.71], [-6.91, 5.41, 37.71], [-0.07, 3.96, 37.07], [-7.51, 1.87, 37.07], [-8.35, 0.01, 36.18], [-3.79, 0.01, 36.18], [-7.5, 3.96, 35.3], [-0.09, 1.87, 35.31], [-6.92, 0.43, 34.63], [-0.65, 5.41, 34.65], [-6.07, 4.37, 33.76], [-6.07, 1.46, 33.74], [-5.18, 0.41, 32.89], [-2.39, 5.41, 32.94], [-0.16, 1.05, 32.19], [-7.4, 4.84, 32.17], [-8.41, 2.97, 31.4], [-8.36, 0.04, 31.3], [-7.61, 1.24, 30.48], [-0.05, 4.65, 30.59], [-6.7, 3.09, 49.2], [-0.88, 2.74, 49.21], [-1.51, 4.37, 48.14], [-1.51, 1.46, 48.4], [-5.11, 3.41, 47.44], [-2.47, 2.42, 47.43], [-4.67, 1.05, 46.67], [-2.9, 4.78, 46.67], [-3.79, 2.92, 45.85], [-8.35, 2.92, 45.81], [-2.94, 1.06, 44.94], [-4.64, 4.77, 44.94], [-2.36, 3.33, 44.3], [-5.22, 2.51, 44.3], [-1.51, 1.47, 43.42], [-1.51, 4.37, 43.42], [-0.67, 3.32, 42.53], [-6.91, 2.51, 42.53], [-4.63, 3.96, 41.89], [-2.95, 1.87, 41.89], [-8.35, 2.92, 41.01], [-3.79, 2.92, 41.0], [-2.94, 3.96, 40.12], [-4.63, 1.87, 40.12], [-6.91, 3.32, 39.48], [-0.66, 2.51, 39.48], [-6.07, 1.47, 38.59], [-1.51, 1.46, 38.59], [-5.23, 3.32, 37.71], [-2.35, 2.51, 37.71], [-4.63, 1.06, 37.07], [-2.95, 4.78, 37.07], [-3.79, 2.92, 36.18], [-8.35, 2.92, 36.18], [-2.93, 1.06, 35.31], [-4.64, 4.78, 35.3], [-2.37, 3.32, 34.65], [-5.21, 2.5, 34.62], [-1.51, 1.46, 33.78], [-1.51, 4.37, 33.79], [-0.63, 3.32, 32.94], [-6.95, 2.52, 32.89], [-4.73, 3.9, 32.17], [-2.86, 1.87, 32.19], [-3.73, 5.76, 31.39], [-3.77, 2.89, 31.3], [-2.96, 4.07, 30.58], [-4.53, 1.69, 30.48]], "largest_force_eV_per_A": 0.018}, "run_times": ["structure search with the learned potential PET-MAD and D3 (216 atoms): 388 s on 16 vCPUs (Intel Xeon).", "r²SCAN+rVV10 potentials and edges of a bulk crystal in our DFT code, 2 runs (10 to 12 atoms): 5 to 6 s each on 16 vCPUs (AMD EPYC).", "HSE06 band edges of a bulk crystal in our DFT code, 2 runs (10 to 12 atoms): 9 to 10 s each on 16 vCPUs (AMD EPYC).", "r²SCAN+rVV10 relaxation of a slab in our DFT code, 3 runs (96 to 216 atoms): 83 to 1,042 s each on 16 vCPUs (AMD EPYC, Intel Xeon).", "r²SCAN+rVV10 single point of a slab in our DFT code, 3 runs (96 to 216 atoms): 26 to 186 s each on 16 vCPUs (AMD EPYC, Intel Xeon)."]}